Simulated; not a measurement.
{"material": "Cmcm HfGe₂(010) on Fm-3m CdF₂(110)", "family": "metals on semiconductors and insulators", "design": {"substrate": "CdF2", "film": "HfGe2", "fit": 1}, "method": "One abrupt interface between two stoichiometric slabs in vacuum, at 0 K, with the film strained to the substrate. Indices are on the axes of each space group's standard setting. Each crystal was relaxed beforehand in r²SCAN+rVV10 in VASP. The learned potential PET-MAD ranked its faces and endings, and with D3 chose the arrangement, and but for magnetic metals and some other magnets set the film's thinning and inner displacements and each slab's far face, which DFT holds as they are. r²SCAN+rVV10 in our DFT code (PAW, 480 eV, dipole correction) relaxed up to 6 Å on each side of the interface, and the same atoms of each slab alone, for up to three pairs of endings. The values are those of the pair with the highest work of separation less the cost of its two cuts, which is the potential's less what the bare slabs gain in DFT. Band edges are those of the unstrained bulk crystals in HSE06, plus any spin–orbit shift from r²SCAN in VASP, lined up by the atoms' potentials in each slab's middle, and followed to the interface along any field there.", "check_against_measurements": {"summary": "The barriers were compared with published measurements on 249 pairs, whatever face was measured and with a pair's two barriers related by its measured gap, and were 0.45 eV off for electrons and 0.53 for holes (root mean square), with the largest misses on wide gaps. Their differences between two substrates under one metal beat predicting none, though for electrons only narrowly without the gaps of over 5 eV, but those between two metals on one substrate didn't: they were 0.44 eV off against 0.38, though 70% of those measured at 0.2 eV or more had the right sign. The works were compared with those of 62 pairs, mostly from liquid drops on ceramics or glass and then raised by 28% (the median by which the solid metals' calculated surface energies exceed their liquids' measured surface tensions), and were 0.76 J/m² too high on average, most of all on nitrides, SiC and diamond, and their differences were worse than predicting none (1.04 against 0.54 J/m²). The dipole is unchecked. Where two metals' barriers were calculated to differ by 0.65 eV or more, the measured difference was typically a third of that, so a ranking of metals is the calculation's, and may not hold in real contacts. The 25 electron barriers that were calculated at 0.6 eV or less, with 1.5 eV or more for holes, were 0.5 eV too low on average. About a fifth of the library was added after this comparison: most of its magnets, ordered alloys and semimetals, every crystal of over 24 atoms, and those with Pr, Nd or a noble gas. Eleven electron barriers with those metals, seven of them Cr's, were then 0.77 eV off, or 0.43 without Cr on BN, which was 2.2 eV too low. Three more were stopped unfinished.", "properties": {"electron barrier": {"bar": "missed, with an error in a change of substrate of 0.63 eV, against a bar of 0.40 and 1.31 for predicting no change", "least_change_taken_as_resolved": "0.65 eV"}, "hole barrier": {"bar": "missed, with an error in a change of substrate of 0.80 eV, against a bar of 0.40 and 1.71 for predicting no change", "least_change_taken_as_resolved": "0.8 eV"}}, "failed": {"a barrier's change between two metals on one substrate": "an error of 0.44 eV, against a bar of 0.40 and 0.38 for predicting no change", "work of separation": "an error in a change of 1.04 J/m², against a bar of 0.45 and 0.54 for predicting no change"}}, "known_limit": "Against measurements of liquid metals on crystals with a gap, this method's works of separation did worse than predicting no change. They are those of ideal, clean faces, and can be many times the measured ones, above all on diamond, SiC and nitrides. Our DFT code often warns that a k-mesh, which is shifted off Γ, lacks the crystal's symmetry. For 107 bulk crystals with that warning, the HSE06 gaps were within 0.1 eV of VASP's. Its effect on the slabs is untested.", "warnings": ["Nothing tests how far the two crystals would react in time, or whether this interface could be grown. Other faces, endings or oxygen contents can give very different values."], "caution": "Some of these results are doubtful; see the notes after them.", "substrate": {"formula": "CdF2", "space_group": "Fm-3m", "lattice_lengths_A": [5.378, 5.378, 5.378], "face": "(110)", "cells_in_the_ending": 1, "outer_planes_before_relaxing": "CdF₂, CdF₂ at 1.9 Å", "on_the_relaxed_bare_face": "each element's outermost atom lies at a depth of 0.0 Å for F and 0.2 Å for Cd", "hse06_gap_eV": 5.22, "r2scan_rvv10_gap_without_spin_orbit_coupling_eV": 3.74, "spin_orbit_coupling_included": true, "bare_ionisation_energy_eV": 8.98, "bare_electron_affinity_eV": 3.76}, "film": {"formula": "HfGe2", "space_group": "Cmcm", "lattice_lengths_A": [3.78, 14.938, 3.733], "face": "(010)", "cells_in_the_ending": 1, "outer_planes_before_relaxing": "Hf, Ge at 0.7 Å, Ge at 2.5 Å", "on_the_relaxed_bare_face": "each element's outermost atom lies at a depth of 0.0 Å for Ge and 0.2 Å for Hf", "note": "The lattice lengths are the unstrained crystal's, and the bare levels the strained film's.", "bare_work_function_eV": 3.84}, "fit": "3 cells of HfGe₂(010) on 2 of CdF₂(110), with [100] along [1-10], in 40.9 Å² and 96 atoms; the film is strained by +0.6% and −3.9% in the plane and +1.7% along its normal", "values": {"electron_barrier_eV": -0.05, "hole_barrier_eV": 5.28, "work_of_separation_J_per_m2": 1.91, "shortest_distance_across_A": 2.16, "interface_dipole_eV": 0.14}, "standard_errors": {"electron_barrier_eV": 0.2, "hole_barrier_eV": 0.2, "interface_dipole_eV": 0.2}, "definitions": {"electron_barrier_eV": "The substrate's conduction edge less the Fermi level.", "hole_barrier_eV": "The Fermi level less the substrate's valence edge.", "work_of_separation_J_per_m2": "The energy to part the interface into two relaxed slabs, with the film still strained.", "shortest_distance_across_A": "The shortest distance between an atom of the substrate and one of the film.", "interface_dipole_eV": "How far joining raises the film's levels against the substrate's, from where a common vacuum level puts them.", "standard_errors": "Rough allowances for tied endings, a field in a slab, charge in r²SCAN's bands or a semimetal's gap on the k-mesh. They aren't statistical, and leave out the method's own error."}, "search": ["the learned potential PET-MAD, with D3's dispersion, relaxed 32 placings of 2 pairs of endings, and has a work of separation of 1.74 J/m² for this one", "CdF₂ ends, before relaxing and in one cell of its face, in CdF₂, CdF₂ at 1.9 Å", "HfGe₂ ends, before relaxing and in one cell of its face, in Hf, Ge at 0.7 Å, Ge at 2.5 Å"], "other_endings": ["in the same DFT with HfGe₂ ending in Ge₂, Hf at 2.2 Å, Ge at 2.9 Å, which ranks 1.29 J/m² behind: electron barrier 0.66 eV, hole barrier 4.56 eV, dipole +0.79 eV and work of separation 0.64 J/m², with a bare work function of 5.21 eV for HfGe₂ and Ge–F nearest across (its joined cell's furthest atom, of F, moved 0.74 Å)"], "bonding": "shortest distance across 2.16 Å (Hf–F, the film's atom first); contacts within 1.17 times their covalent radii and 0.7 Å of both atoms' shortest: Hf–F 9.8 per nm² at 2.16–2.18 Å, Ge–Cd 4.9 per nm² at 2.83–2.85 Å", "structure": {"cell_A": [[3.803, 0.0, 0.0], [0.0, 10.757, 0.0], [0.0, 0.0, 46.08]], "symbols": "Cd F F Cd F F Cd F F Cd F F Cd F F Cd F F Cd F F Cd F F Cd F F Cd F F Cd F F Cd F F Cd F F Cd F F Cd F F Cd F F Cd F F Cd F F Cd F F Cd F F Ge Ge Hf Ge Ge Hf Ge Ge Hf Ge Ge Hf Ge Ge Hf Ge Ge Hf Ge Ge Hf Ge Ge Hf Ge Ge Hf Ge Ge Hf Ge Ge Hf Ge Ge Hf", "substrate_atoms": 60, "positions_from_the_learned_potential_A": [[1.9, 2.69, 7.2], [3.8, 3.96, 7.0], [0.0, 1.42, 7.01], [3.8, 10.76, 8.85], [1.9, 1.32, 8.98], [1.9, 4.06, 8.98], [1.9, 2.69, 10.86], [3.8, 4.03, 10.83], [3.8, 1.34, 10.83], [0.0, 5.38, 12.73], [1.9, 1.34, 12.73], [1.9, 4.03, 12.73], [1.9, 2.69, 14.63], [0.0, 4.03, 14.63], [0.0, 1.34, 14.63], [0.0, 0.0, 16.53], [1.9, 1.34, 16.53], [1.9, 4.03, 16.53], [1.9, 2.69, 18.43], [0.0, 4.03, 18.43], [0.0, 1.34, 18.43], [0.0, 0.01, 20.25], [1.9, 1.34, 20.41], [1.9, 4.04, 20.4], [1.9, 2.7, 22.22], [3.8, 4.03, 22.34], [3.8, 1.37, 22.34], [0.0, 10.73, 24.08], [1.9, 1.32, 24.35], [1.9, 4.09, 24.35], [1.9, 8.07, 7.2], [3.8, 9.34, 7.0], [0.0, 6.8, 7.01], [3.8, 5.38, 8.85], [1.9, 6.7, 8.98], [1.9, 9.44, 8.98], [1.9, 8.07, 10.86], [3.8, 9.41, 10.83], [3.8, 6.72, 10.83], [0.0, 10.76, 12.73], [1.9, 6.72, 12.73], [1.9, 9.41, 12.73], [1.9, 8.07, 14.63], [0.0, 9.41, 14.63], [0.0, 6.72, 14.63], [0.0, 5.38, 16.53], [1.9, 6.72, 16.53], [1.9, 9.41, 16.53], [1.9, 8.07, 18.43], [0.0, 9.41, 18.43], [0.0, 6.72, 18.43], [3.8, 5.37, 20.24], [1.9, 6.7, 20.36], [1.9, 9.44, 20.35], [1.9, 8.08, 22.12], [0.0, 9.43, 22.26], [0.0, 6.72, 22.26], [3.8, 5.43, 24.08], [1.9, 6.9, 24.22], [1.9, 9.27, 24.22], [3.79, 8.09, 39.08], [1.89, 9.88, 39.06], [3.79, 9.88, 36.76], [1.89, 8.09, 36.34], [1.89, 9.88, 34.46], [3.79, 8.09, 33.72], [1.89, 8.09, 31.57], [3.8, 9.88, 31.54], [1.89, 9.87, 29.39], [3.79, 8.09, 28.63], [3.8, 9.84, 26.76], [1.9, 8.08, 26.07], [3.79, 0.92, 39.08], [1.89, 2.71, 39.06], [3.79, 2.71, 36.76], [1.89, 0.92, 36.34], [1.89, 2.71, 34.46], [3.79, 0.92, 33.72], [1.89, 0.92, 31.57], [3.8, 2.71, 31.54], [1.89, 2.71, 29.41], [3.8, 0.92, 28.61], [3.8, 2.71, 26.71], [1.9, 0.94, 26.51], [3.79, 4.51, 39.08], [1.89, 6.3, 39.06], [3.79, 6.29, 36.76], [1.89, 4.5, 36.34], [1.89, 6.3, 34.46], [3.79, 4.5, 33.72], [1.89, 4.5, 31.57], [3.8, 6.29, 31.54], [1.89, 6.3, 29.39], [3.8, 4.49, 28.61], [3.8, 6.33, 26.76], [1.9, 4.47, 26.51]], "relaxed_positions_A": [[1.9, 2.69, 7.2], [3.8, 3.96, 7.0], [0.0, 1.42, 7.01], [3.8, 10.76, 8.85], [1.9, 1.32, 8.98], [1.9, 4.06, 8.98], [1.9, 2.69, 10.86], [3.8, 4.03, 10.83], [3.8, 1.34, 10.83], [0.0, 5.38, 12.73], [1.9, 1.34, 12.73], [1.9, 4.03, 12.73], [1.9, 2.69, 14.63], [0.0, 4.03, 14.63], [0.0, 1.34, 14.63], [0.0, 0.0, 16.53], [1.9, 1.34, 16.53], [1.9, 4.03, 16.53], [1.9, 2.69, 18.43], [0.0, 4.03, 18.43], [0.0, 1.34, 18.43], [0.0, 0.01, 20.31], [1.9, 1.35, 20.36], [1.9, 4.03, 20.36], [1.9, 2.69, 22.24], [3.8, 4.03, 22.28], [3.8, 1.36, 22.28], [-0.0, 10.75, 24.08], [1.9, 1.41, 24.32], [1.9, 3.97, 24.31], [1.9, 8.07, 7.2], [3.8, 9.34, 7.0], [0.0, 6.8, 7.01], [3.8, 5.38, 8.85], [1.9, 6.7, 8.98], [1.9, 9.44, 8.98], [1.9, 8.07, 10.86], [3.8, 9.41, 10.83], [3.8, 6.72, 10.83], [0.0, 10.76, 12.73], [1.9, 6.72, 12.73], [1.9, 9.41, 12.73], [1.9, 8.07, 14.63], [0.0, 9.41, 14.63], [0.0, 6.72, 14.63], [0.0, 5.38, 16.53], [1.9, 6.72, 16.53], [1.9, 9.41, 16.53], [1.9, 8.07, 18.43], [0.0, 9.41, 18.43], [0.0, 6.72, 18.43], [3.8, 5.37, 20.31], [1.9, 6.72, 20.35], [1.9, 9.42, 20.35], [1.9, 8.07, 22.19], [0.0, 9.41, 22.27], [0.0, 6.73, 22.27], [3.8, 5.4, 24.08], [1.9, 6.89, 24.3], [1.9, 9.27, 24.29], [3.8, 8.1, 39.19], [1.89, 9.89, 39.17], [3.8, 9.88, 36.87], [1.9, 8.09, 36.45], [1.9, 9.89, 34.57], [3.8, 8.09, 33.83], [1.9, 8.09, 31.68], [3.8, 9.89, 31.65], [1.9, 9.86, 29.5], [3.8, 8.09, 28.69], [3.8, 9.84, 26.75], [1.9, 8.08, 26.12], [3.8, 0.93, 39.19], [1.89, 2.72, 39.17], [3.8, 2.71, 36.87], [1.9, 0.92, 36.45], [1.9, 2.72, 34.57], [3.8, 0.92, 33.83], [1.9, 0.92, 31.68], [3.8, 2.71, 31.65], [1.9, 2.71, 29.48], [3.8, 0.9, 28.67], [3.8, 2.71, 26.77], [1.9, 0.94, 26.43], [3.8, 4.51, 39.19], [1.89, 6.3, 39.17], [3.8, 6.3, 36.87], [1.9, 4.51, 36.45], [1.9, 6.3, 34.57], [3.8, 4.51, 33.83], [1.9, 4.51, 31.68], [3.8, 6.3, 31.65], [1.9, 6.32, 29.5], [3.8, 4.52, 28.68], [3.8, 6.33, 26.77], [1.9, 4.48, 26.41]], "largest_force_eV_per_A": 0.093}, "notes_on_the_results": {"warnings": ["The Fermi level has reached r²SCAN's own conduction band, whose carriers hold it back, so the barriers are less sure. The edges are read just behind the relaxed atoms.", "A negative barrier's size isn't reliable, since the edges were corrected after the charge had settled, and the k-mesh misses the band's extremum. It means that there is little or no barrier, and that the other is about the gap."]}, "run_times": ["structure search with the learned potential PET-MAD and D3 (96 atoms): 212 s on 16 vCPUs (AMD EPYC).", "r²SCAN+rVV10 potentials and edges of a bulk crystal in our DFT code (3 atoms): 8 s on 16 vCPUs (AMD EPYC).", "HSE06 band edges of a bulk crystal in our DFT code (3 atoms): 5 s on 16 vCPUs (AMD EPYC).", "r²SCAN+rVV10 relaxation of a slab in our DFT code, 5 runs (36 to 96 atoms): 50 to 635 s each on 16 vCPUs (AMD EPYC, Intel Xeon).", "r²SCAN+rVV10 single point of a slab in our DFT code, 5 runs (36 to 96 atoms): 51 to 296 s each on 16 vCPUs (AMD EPYC, Intel Xeon)."]}